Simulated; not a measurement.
{"formula": "Cs2CuCrSe4", "space_group": "Fddd", "property": "orbital make-up of the electronic states", "method": {"name": "r²SCAN+rVV10, with Löwdin's projections of the states", "program": "our DFT code", "known_error": "In our tests on 61 crystals, our DFT code and VASP agreed within 0.05 eV on a centre and 1 point on a share nine times in ten, but another choice of orbitals often changes a share by 10 to 60% of itself, and typically moves a centre by 0.1 eV, or by 0.3 for an early metal's d and 0.7 for a metal's p."}, "notes": ["Our DFT code projects the states on free atoms' orbitals, made orthogonal by Löwdin's method, and our own script averages over energy, so counts and shares are approximate.", "A shell's centre is the mean energy of the middle 80% of its filled states, over all its element's atoms, and its marks are the means around their 10% and 90% points. Its count includes its share of the bonds, so a formally empty shell has one too.", "Energies are from the Fermi level, and states are counted down to −12 eV, or −17 for Cs 5p, Cr 3d and Se 4p. A shell may have gaps between its marks, so its centre is a mean and needn't be a level. Weight in a distant band can pull a mark far out, and the centre too.", "Densities of states are of both spins, and are converged to about 5%, except beside narrow peaks and in dips. Those at the Fermi level are averaged over about 0.1 eV, so beside a steep edge they take in its tail.", "The empty d shell of Cs isn't projected on, though those of Ca, Sr and Ba are. So the other atoms' figures take in part of that weight, and can read up to about a fifth higher than they would beside one of those three.", "The rest of the states lies in shells that aren't named, such as most elements' outer s, or in no orbital, as between the atoms. Most metals' empty p shells aren't projected on, so their neighbours' counts and shares take in part of that weight.", "These states are calculated without spin–orbit coupling, which would split Cs 5p and Se 4p.", "The remaining notes are on the crystal's structure and ground state.", "Without a U, r²SCAN+rVV10 can turn an insulating sulfide or selenide with moments into a metal, as r²SCAN did GaV₄S₈ in our tests, though most such metals had no gap in HSE06 either.", "r²SCAN+rVV10 can give a metal moments that are too large, or that the real one lacks, and can choose the wrong order."], "structure": {"origin_choice": 2, "cell": {"a": 5.72, "b": 14.055, "c": 24.839}, "sites": [["Cs", "16g", 0.125, 0.125, 0.446], ["Cu", "8a", 0.125, 0.125, 0.125], ["Cr", "8b", 0.125, 0.125, 0.625], ["Se", "32h", 0.1101, 0.2826, 0.9278]], "relaxed_in": "r²SCAN+rVV10", "starting_structure": "a guess, made by putting other elements into another crystal's structure, and relaxing or resizing it with learned potentials"}, "values": {"filled_shells": {"Cs 5p": {"electrons_per_atom": 6.0, "centre_eV": -8.37, "lower_mark_eV": -8.5, "upper_mark_eV": -8.1}, "Cu 3d": {"electrons_per_atom": 9.6, "centre_eV": -2.45, "lower_mark_eV": -3.5, "upper_mark_eV": -0.8}, "Cr 3d": {"electrons_per_atom": 5.0, "centre_eV": -2.53, "lower_mark_eV": -5.0, "upper_mark_eV": -0.7}, "Se 4p": {"electrons_per_atom": 4.7, "centre_eV": -2.48, "lower_mark_eV": -4.1, "upper_mark_eV": -0.6}}, "states_at_the_fermi_level_per_eV_per_atom": 0.51, "mean_states_per_eV_per_atom_in_ranges_from_the_fermi_level": {"−1.5 to 0 eV": 0.62, "−0.3 to 0 eV": 0.55, "0 to 0.3 eV": 0.29, "0 to 1.5 eV": 0.28}, "shares_at_the_fermi_level_percent": {"Se 4p": 52, "Cr 3d": 37, "Cu 3d": 6, "the rest": 5}, "states_at_the_fermi_level_per_eV_per_atom_of_its_element": {"Cu 3d": 0.26, "Cr 3d": 1.5, "Se 4p": 0.53}}, "ground_state": {"method": "r²SCAN+rVV10", "program": "our DFT code", "energy_above_hull_meV_per_atom": 44, "magnetic_order": "ferromagnetic"}, "notes_on_the_results": {"notes": ["Within 1.5 eV of the Fermi level the density of states, per eV and atom and averaged over about 0.1 eV, is highest (1.26) at −0.80 eV. It stays above half of that from −1.03 to −0.23 eV. Unaveraged, it is under 0.002, as in a gap or a very light band, from about +0.52 to +0.82 eV."]}, "run_times": {"this_property": ["Our DFT code, r²SCAN+rVV10 single point with density of states (16 atoms, 7×7×7 k-mesh, 13×13×13 k-mesh for the density of states, spin-polarised): 3.0 min on 16 vCPUs (AMD EPYC)."]}}